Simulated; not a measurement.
{"property": "local vibrational modes of a defect", "host": "wurtzite AlN", "formula": "AlN", "defect": "B on a site of Al paired with C on a site of N", "symbol": "B_Al–C_N", "charge": "-1", "space_group_of_the_host": "P6_3mc", "series": ["Local modes of C on a site of N paired with another defect, in wurtzite AlN", "Local modes of B_Al–C_N in wurtzite AlN, by charge", "Local modes of B_Al–C_N(-1) across hosts"], "method": "Every value is calculated by DFT, and not measured, in the plane-wave PAW program VASP 6.6.1, and is in the meta-GGA r²SCAN unless it's under another method's name. The cell has 72 sites, on the lattice of r²SCAN in our DFT code, with one mean-value k-point, a cutoff of 500 eV and the PAW files Al, B_GW, C_GW_new and N_GW_new. Its charge has a uniform background, and its forces no correction for that. Each run began with a rough one in PBEsol, from neutral atoms, whose mismatch in charge can set off a BRMIX warning there. The form and spin that it starts from were the lowest at this charge in HSE06, in a search of many sites, shapes and spins in our DFT code, on an earlier build, in which this charge is stable for some Fermi levels. That leaves out states whose carrier spreads into the host's bands. Such a search misses a lower form in about 4% of cases. r²SCAN relaxed that start, and moved each light atom (C#2 and B#1) by ±0.02 Å along three axes. The other force constants began as the perfect supercell's in r²SCAN, with guessed springs for new bonds. Those that a local mode needs were then calculated, by further moves along it, until at least 95% of it lay along calculated moves. That analysis is by our own code. To compare methods, the screened hybrid HSE06 and the GGAs PBEsol and RPBE were each set to relax the defect in that cell, and to move it there along the highest of those modes, up to three (only the highest of a degenerate set), allowing for a small change in their shape. All keep that one lattice. Each method's own would change its values. There is no dispersion term, spin–orbit coupling, temperature or zero-point expansion of the lattice.", "lab_check": "For modes of heavier atoms, r²SCAN passed a check against 45 measured lines in semiconductors, with none in an oxide. It found no mode for one. Its harmonic values of the rest were 2.0% off on average and 9% at worst, and its changes between defects in one host were 8% off, with the right sign in 269 of the 270 that were over 3%. HSE06 was about 2% off, and PBEsol and RPBE 3 to 4% too low. Over both H and heavier atoms, 45 isotope shifts were 4.6% off. Most of the measured lines were read in abstracts, reviews and tables, and no mode in a gap of the host's bands was among them.", "known_error": "In 95 defects in oxides, nitrides and other crystals with wide gaps, a cell of about twice this size changed local modes by 0.5% on average and 2.6% at most, but for one that relaxed otherwise. A 2×2×2 k-mesh changed those of about 120 defects by 0.2% on average and 3% at most. Harder PAW files at 950 eV changed 115 defects' modes by 0.5% on average and 7% at most. Moving every atom changed three defects' by at most 0.2%. A mode near a band's edge can count as local in one cell and not in another, and one can be missed if it's weakly localised, above all in a gap, or if it lies mostly on a displaced neighbour. Under 1,000 cm⁻¹ HSE06's values, which come from its forces, are now and then rough. ", "definitions": "A local mode here lies outside the perfect crystal's phonon bands (over 1% above their top, or in a gap and 2.5% clear of them), and has at least 30% of its kinetic energy on the light atoms and their neighbours. The defect's other atoms may have modes of their own, which are given apart, and only where they were calculated and lie over 2% above the bands. The point group is that of the atoms within about 3 Å of the defect, to 0.05 Å. Modes that it makes degenerate are given as one, at their mean, since the cell's shape and its k-points can split them, and can lower the point group too. Wavenumbers are harmonic unless they're called anharmonic, and are for each element's commonest isotope. Whether a mode shows in infrared absorption or Raman scattering isn't calculated. A light atom's force constants and own wavenumbers are with every other atom held, along its three principal axes, and aren't lines of a spectrum. Its quartiles are those of the wavenumbers among which its kinetic energy along that axis is shared once all atoms move. Inside the host's bands these are rough, since they rest mostly on the perfect crystal's force constants, and are no sharp lines. A small v is a vacancy.", "structure_in_r²SCAN": {"shape": "One B lies on a 4-fold site of Al, with 1 C at 1.63 Å and 3 N at 1.69 to 1.75 Å. One C lies on a 4-fold site of N, with 1 B at 1.63 Å and 3 Al at 1.94 to 1.96 Å. Those two atoms are 1.63 Å apart.", "point_group": "Cs", "atoms_Å": {"B#1": "0.000 0.000 0.000", "C#2": "1.334 -0.774 -0.527", "N#3": "-0.051 0.031 1.693", "N#4": "-0.047 1.651 -0.563", "N#5": "-1.456 -0.788 -0.564", "Al#6": "3.034 0.026 -0.035", "Al#7": "1.491 -2.646 -0.034", "Al#8": "1.499 -0.865 -2.477"}, "largest_force_left_eV/Å": 0.006}, "electrons_in_r²SCAN": {"net_spin_μB": 0, "least_gap_within_one_spin_at_the_k_point_eV": 4.67, "energies_of_other_net_spins_above_it_unrelaxed_eV": {"2 μB": 4.85}}, "top_of_the_host's_phonon_bands_in_r²SCAN": "898 cm⁻¹, from the force constants of a perfect cell of 160 sites. Those lack the long-range field of the longest longitudinal optical waves, which may lie higher, or in a gap. Without that field a gap among the optical bands can also close, and a mode in it then isn't listed.", "local_modes": [{"r²SCAN_wavenumber_cm⁻¹": 928, "degeneracy": 1, "lies": "3% above the host's phonon bands, but so near them that the longest longitudinal optical waves, which the cell lacks, may reach it", "motion": "It's shared by B#1 and C#2.", "shares_of_its_kinetic_energy": {"C#2": 0.39, "B#1": 0.35, "N#5": 0.02, "N#3": 0.02, "N#4": 0.02}, "moves_for_a_longest_of_1": {"B#1": "-0.80 0.48 0.36", "C#2": "0.81 -0.49 -0.31", "N#3": "0.16 -0.11 0.10", "N#4": "0.14 0.08 -0.13", "N#5": "0.01 -0.18 -0.13", "Al#6": "-0.05 0.03 0.02", "Al#7": "-0.04 0.03 0.01", "Al#8": "-0.04 0.03 0.01"}, "changes_of_bonds_with_those_moves": {"B#1–C#2": 2.0, "C#2–Al#6": -0.46, "C#2–Al#7": -0.49, "C#2–Al#8": -0.41, "B#1–N#3": -0.29, "B#1–N#4": -0.24, "B#1–N#5": -0.22}, "direction_of_C#2's_move": "72° from the c axis", "isotopes_in_r²SCAN": [{"change": "¹³C in place of ¹²C at C#2", "wavenumber_cm⁻¹": 915, "shift_cm⁻¹": -12.8}, {"change": "¹⁰B in place of ¹¹B at B#1", "wavenumber_cm⁻¹": 945, "shift_cm⁻¹": 17.2}], "by_method_cm⁻¹": {"r²SCAN": 928, "HSE06": 935, "PBEsol": 918, "RPBE": 925}, "methods'_range_as_%_of_their_mean": 1.8}], "light_atoms_in_r²SCAN": [{"atom": "C#2", "neighbours_Å": {"B#1": 1.629, "Al#6": 1.942, "Al#7": 1.943, "Al#8": 1.96}, "principal_axes": [{"axis": "-0.83 0.48 0.28", "force_constant_eV/Å²": 26.1, "own_wavenumber_cm⁻¹": 769, "quartiles_cm⁻¹": [590, 790, 930]}, {"axis": "0.50 0.87 -0.01", "force_constant_eV/Å²": 22.5, "own_wavenumber_cm⁻¹": 714, "quartiles_cm⁻¹": [680, 750, 830]}, {"axis": "0.24 -0.13 0.96", "force_constant_eV/Å²": 21.0, "own_wavenumber_cm⁻¹": 689, "quartiles_cm⁻¹": [650, 710, 820]}]}, {"atom": "B#1", "neighbours_Å": {"C#2": 1.629, "N#3": 1.694, "N#4": 1.745, "N#5": 1.749}, "principal_axes": [{"axis": "-0.79 0.46 0.41", "force_constant_eV/Å²": 21.6, "own_wavenumber_cm⁻¹": 730, "quartiles_cm⁻¹": [570, 710, 930]}, {"axis": "0.34 -0.23 0.91", "force_constant_eV/Å²": 12.3, "own_wavenumber_cm⁻¹": 551, "quartiles_cm⁻¹": [460, 480, 580]}, {"axis": "0.51 0.86 0.02", "force_constant_eV/Å²": 10.3, "own_wavenumber_cm⁻¹": 505, "quartiles_cm⁻¹": [370, 440, 580]}]}], "bonds_by_method_Å": {"B#1–C#2": {"r²SCAN": 1.629, "HSE06": 1.637, "PBEsol": 1.636, "RPBE": 1.633}}, "host_crystal": {"primitive_cell_Å": ["3.1071 0.0000 0.0000", "-1.5536 2.6908 0.0000", "0.0000 0.0000 4.9789"], "supercell_matrices": {"72 sites": [[-3, -1, -1], [3, 1, -1], [0, -3, 1]]}}, "run_times": ["r²SCAN relaxation, force constants and local modes, in VASP, in the small cell (72 atoms): 3,945 s on 16 vCPUs (Intel Xeon).", "HSE06 relaxation and displacements, in VASP, in the small cell (72 atoms): 794 s on 16 vCPUs (AMD EPYC).", "PBEsol relaxation and displacements, in VASP, in the small cell (72 atoms): 143 s on 16 vCPUs (AMD EPYC).", "RPBE relaxation and displacements, in VASP, in the small cell (72 atoms): 175 s on 16 vCPUs (Intel Xeon).", "r²SCAN single point at another spin, in VASP, in the small cell (72 atoms): 124 s on 16 vCPUs (AMD EPYC)."]}